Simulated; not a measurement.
{"series": "Thermal ALD on Al₃Sc(111) with Al(CH3)3", "what_changes": "the metal's precursor", "about": "These values are gathered from the members' own records, and the series may have further members that aren't given here. A pair of members is compared in the methods that have both. The methods disagree on it if two put it in opposite orders, each by more than any stated margin, and it's otherwise too close to tell if one is within that margin. Signs are counted likewise. A percentage is null where the mean size is within the margin. Agreement between methods doesn't show that they're right.", "quantities": [{"quantity": "the lowest temperature at which the precursor by itself goes on depositing its metal, or a carbide, nitride, oxide or phosphide of it, in K", "methods_and_checks": ["Our own mean-field simulations of thermal ALD on one face of the film, every 25 °C from 50 to 650 °C, with rate constants from plane-wave DFT: rev-vdW-DF2's structures and vibrations, and each functional's single points. Doses are 10 Pa of the precursor for 2 s and 100 Pa of each co-reactant for 10 s. optB88-vdW is close kin to rev-vdW-DF2, and RPBE has no dispersion, which can give a molecule a false barrier to landing. The model has only the film's own surface and buries free carbon only where a quantity says so, so it can miss the decomposition that ends a real window. It assumes that by-products never return, so that an uphill cycle can run, that a dose of Si or B limits itself, and that just one layer of a compound film can react in a cycle, and mixes freely. It also assumes that H and a co-reactant's own species don't crowd the precursor's, though in DFT's layers they do. Many windows rest on that, so a note gives rev-vdW-DF2's value with shared crowding where it differs. Each cycle has its own list of steps, whose choice can change a carbon-bearing precursor's growth hundreds of times, and decide whether there is any. A full layer can jam, since a step's products need their whole size in it, which can give a false lack of growth. Growth can be very sensitive to those sizes: making one residue 7% smaller cut one cycle's a hundredfold, and giving fragments that differ only in H their own sizes, in place of one, moved some onsets by over 200 K, in several functionals alike. Growth counts as the film's where it's near its composition, the precursor doesn't go on depositing with its residues, and no one foreign solid stays favoured, with over one atom a nm² of its foreign elements on the face, through all the doses (in unlimited growth, the precursor's) of the last cycle, or of most of the last ones where they swing. One usually is after some dose, so a real film may be impure. Growth doesn't count as self-limited where a longer dose of the precursor, or of a co-reactant with Al or Zn, was found to raise the deposit steeply, to several layers. All four functionals put every checked deposition from a halide, a carbonyl or RuO4 too far uphill, by about half of its enthalpy's mean size, so a lack of growth, or etching, may be false even where they agree. This model missed our pass mark against published processes (70% of each outcome right, and temperatures within 50 K, better than guessing their median and 75% in order). So did an earlier version, whose cases guided its changes. It ran at its own doses, on flat faces, and is fitted to no case, but wasn't built blind to any. Growth counted, self-limited or not, at any temperature that the paper tried, unless one foreign solid stayed favoured. The figures are rev-vdW-DF2's. Its new cases are too few for a pass. Of 6 processes that grew the metal, it grew it in 3, but all of those are just old cases with one more dose. In 6 that grew an oxide or a nitride, it grew no metal, but nothing else either. For 7 precursors, its temperatures of decomposition were a mean 219 K from the published ones (42% of the absolute temperature; +162 K with its sign), or 120 K (23%; +40 K) if their carbon can become graphite, against 85 K for guessing their median. Many of the published ones are only upper bounds, and one is disputed. On the old cases, which are no test of the changes, it grew the metal in 19 of the 24 that did (RPBE in 4, and rev-vdW-DF2 in 2 if every adsorbate crowds every other), and wrongly in 3 of the 11 that didn't. It was off by 78 K (16%; +58 K) in 18 lowest reported temperatures of growth, against 47 K for guessing, and by 267 K (50%; +255 K) in 8 of decomposition, or 126 K (24%; +37 K) with graphite, against 86 K. Temperatures outside 50 to 650 °C count as those ends, and without graphite 9 of the 15 precursors didn't decompose below 650 °C. Most of the processes that grew the metal burn the ligands of Ru, Rh or Ir, and none confirms the model's growth from a chloride, or of a silicide or an aluminide. The model also missed our pass mark on published processes for Co, Cu, Ni, Pt, W and four nitrides, with no silicide or aluminide among them. They were listed beforehand, but the model was then changed after runs on closely related cycles, and a few weren't calculated. In rev-vdW-DF2 it grew the metal in 13 of 15 that did (7 if every adsorbate crowds every other, and 4 in RPBE), though two of those were only a Cu precursor's own decomposition. The count stayed at 13 until more of nitrogen's steps were added, which made it 14, but that came after these results had been seen, so the gain is no test. It grew the metal in just 2 of 12 more that had been set aside as poorer tests. It grew a conducting nitride in 2 of 10 that did, and only from 450 °C. Of 28 that gave an oxide, another nitride or nothing, it wrongly grew the conductor in 11 (4 with that crowding), and nothing in 14. With O₂ or O₃ as the only co-reactant, all 12 processes of Co, Cu, Ni and W really gave oxides, but it gave the metal in 7. It was off by a mean 122 K (23% of the absolute temperature; +89 K with its sign) in 11 lowest reported temperatures of growth, most of all on the nitrides, against 79 K for guessing their median. In 11 temperatures of decomposition, many only bounds and none on Cu or Ni, it was off by 264 K (51%; +264 K), or 135 K (26%; +84 K) with graphite, against 66 K. Those figures count as 650 °C the 2 that didn't grow below that, and the 7 that didn't decompose (1 with graphite)."], "members": [{"member": "Sc(Me-amd)3", "note": "No temperature can be given in rev-vdW-DF2, r²SCAN+rVV10, optB88-vdW and RPBE. As the precursor lands, a ligand already lets go of much of its hold on the metal, so its binding includes that, and its first barriers aren't those of the whole molecule. Whether a search finds such a form is partly chance, and can make similar precursors' binding differ by over 2 eV. The precursor's carbon has no sink in the model's main runs, so any that stays shuts the face, and limits the growth by assumption. A lack of deposition by the precursor alone, or a window's upper end, is therefore no sign that it's stable. In the other limit, if its carbon can also become graphite with no barrier, which may be too easy, the precursor alone first goes on depositing at 625 °C in rev-vdW-DF2. Only bare C atoms and chains become graphite, so any other fragments can jam the face, and delay that by over 100 K."}, {"member": "Sc(Me-amd)Cp2", "note": "No temperature can be given in rev-vdW-DF2, r²SCAN+rVV10, optB88-vdW and RPBE. The precursor's carbon has no sink in the model's main runs, so any that stays shuts the face, and limits the growth by assumption. A lack of deposition by the precursor alone, or a window's upper end, is therefore no sign that it's stable. In the other limit, if its carbon can also become graphite with no barrier, which may be too easy, the precursor alone first goes on depositing at 575 °C in rev-vdW-DF2. Only bare C atoms and chains become graphite, so any other fragments can jam the face, and delay that by over 100 K."}, {"member": "Sc(MeCp)3", "note": "No temperature can be given in rev-vdW-DF2, r²SCAN+rVV10 and RPBE. With shared crowding, 673 K. Any metal from the precursor by itself grows at this compound face's rates, though it would soon cover the face, so such growth may be false. As the precursor lands, a ligand already lets go of much of its hold on the metal, so its binding includes that, and its first barriers aren't those of the whole molecule. Whether a search finds such a form is partly chance, and can make similar precursors' binding differ by over 2 eV. The precursor's carbon has no sink in the model's main runs, so any that stays shuts the face, and limits the growth by assumption. A lack of deposition by the precursor alone, or a window's upper end, is therefore no sign that it's stable. In the other limit, if its carbon can also become graphite with no barrier, which may be too easy, the precursor alone first goes on depositing at 375 °C in rev-vdW-DF2. Only bare C atoms and chains become graphite, so any other fragments can jam the face, and delay that by over 100 K.", "optB88-vdW": 698.0}, {"member": "Sc(N(CH3)2)3", "note": "No temperature can be given in rev-vdW-DF2, r²SCAN+rVV10 and optB88-vdW. With shared crowding, 823 K. Any metal from the precursor by itself grows at this compound face's rates, though it would soon cover the face, so such growth may be false. The precursor's carbon has no sink in the model's main runs, so any that stays shuts the face, and limits the growth by assumption. A lack of deposition by the precursor alone, or a window's upper end, is therefore no sign that it's stable. In the other limit, if its carbon can also become graphite with no barrier, which may be too easy, the precursor alone first goes on depositing at 550 °C in rev-vdW-DF2. Only bare C atoms and chains become graphite, so any other fragments can jam the face, and delay that by over 100 K.", "RPBE": 473.0}, {"member": "Sc(acac)3", "note": "No temperature can be given in rev-vdW-DF2, r²SCAN+rVV10, optB88-vdW and RPBE. The precursor's carbon has no sink in the model's main runs, so any that stays shuts the face, and limits the growth by assumption. A lack of deposition by the precursor alone, or a window's upper end, is therefore no sign that it's stable. In the other limit, if its carbon can also become graphite with no barrier, which may be too easy, the precursor alone still stops up to 650 °C in rev-vdW-DF2. Other residues, or fragments that don't reach bare C, can still shut the face, so that is no sign of stability either."}, {"member": "ScBr3", "note": "None up to 923 K in rev-vdW-DF2, r²SCAN+rVV10, optB88-vdW and RPBE. In rev-vdW-DF2 ScBr3's dose is over 10,000 times its vapour pressure at 50 to 325 °C, so it would probably just condense there. The model doesn't let it, so any growth there may be false."}, {"member": "ScCl3", "note": "None up to 923 K in rev-vdW-DF2, r²SCAN+rVV10, optB88-vdW and RPBE. In rev-vdW-DF2 ScCl3's dose is over 10,000 times its vapour pressure at 50 to 350 °C, so it would probably just condense there. The model doesn't let it, so any growth there may be false."}, {"member": "ScCp2Cl", "note": "No temperature can be given in rev-vdW-DF2, r²SCAN+rVV10, optB88-vdW and RPBE. The precursor's carbon has no sink in the model's main runs, so any that stays shuts the face, and limits the growth by assumption. A lack of deposition by the precursor alone, or a window's upper end, is therefore no sign that it's stable. In the other limit, if its carbon can also become graphite with no barrier, which may be too easy, the precursor alone first goes on depositing at 350 °C in rev-vdW-DF2. Only bare C atoms and chains become graphite, so any other fragments can jam the face, and delay that by over 100 K."}, {"member": "ScCp3", "note": "No temperature can be given in rev-vdW-DF2, r²SCAN+rVV10, optB88-vdW and RPBE. As the precursor lands, a ligand already lets go of much of its hold on the metal, so its binding includes that, and its first barriers aren't those of the whole molecule. Whether a search finds such a form is partly chance, and can make similar precursors' binding differ by over 2 eV. The precursor's carbon has no sink in the model's main runs, so any that stays shuts the face, and limits the growth by assumption. A lack of deposition by the precursor alone, or a window's upper end, is therefore no sign that it's stable. In the other limit, if its carbon can also become graphite with no barrier, which may be too easy, the precursor alone first goes on depositing at 350 °C in rev-vdW-DF2. Only bare C atoms and chains become graphite, so any other fragments can jam the face, and delay that by over 100 K."}, {"member": "ScI3", "note": "None up to 923 K in rev-vdW-DF2, r²SCAN+rVV10, optB88-vdW and RPBE. In rev-vdW-DF2 ScI3's dose is over 10,000 times its vapour pressure at 50 to 325 °C, so it would probably just condense there. The model doesn't let it, so any growth there may be false."}]}, {"quantity": "the lowest temperature at which one dose of the precursor by itself leaves a C atom a nm² in broken ligands, in K", "methods_and_checks": ["Our own mean-field simulations of thermal ALD on one face of the film, every 25 °C from 50 to 650 °C, with rate constants from plane-wave DFT: rev-vdW-DF2's structures and vibrations, and each functional's single points. Doses are 10 Pa of the precursor for 2 s and 100 Pa of each co-reactant for 10 s. optB88-vdW is close kin to rev-vdW-DF2, and RPBE has no dispersion, which can give a molecule a false barrier to landing. The model has only the film's own surface and buries free carbon only where a quantity says so, so it can miss the decomposition that ends a real window. It assumes that by-products never return, so that an uphill cycle can run, that a dose of Si or B limits itself, and that just one layer of a compound film can react in a cycle, and mixes freely. It also assumes that H and a co-reactant's own species don't crowd the precursor's, though in DFT's layers they do. Many windows rest on that, so a note gives rev-vdW-DF2's value with shared crowding where it differs. Each cycle has its own list of steps, whose choice can change a carbon-bearing precursor's growth hundreds of times, and decide whether there is any. A full layer can jam, since a step's products need their whole size in it, which can give a false lack of growth. Growth can be very sensitive to those sizes: making one residue 7% smaller cut one cycle's a hundredfold, and giving fragments that differ only in H their own sizes, in place of one, moved some onsets by over 200 K, in several functionals alike. Growth counts as the film's where it's near its composition, the precursor doesn't go on depositing with its residues, and no one foreign solid stays favoured, with over one atom a nm² of its foreign elements on the face, through all the doses (in unlimited growth, the precursor's) of the last cycle, or of most of the last ones where they swing. One usually is after some dose, so a real film may be impure. Growth doesn't count as self-limited where a longer dose of the precursor, or of a co-reactant with Al or Zn, was found to raise the deposit steeply, to several layers. All four functionals put every checked deposition from a halide, a carbonyl or RuO4 too far uphill, by about half of its enthalpy's mean size, so a lack of growth, or etching, may be false even where they agree. This model missed our pass mark against published processes (70% of each outcome right, and temperatures within 50 K, better than guessing their median and 75% in order). So did an earlier version, whose cases guided its changes. It ran at its own doses, on flat faces, and is fitted to no case, but wasn't built blind to any. Growth counted, self-limited or not, at any temperature that the paper tried, unless one foreign solid stayed favoured. The figures are rev-vdW-DF2's. Its new cases are too few for a pass. Of 6 processes that grew the metal, it grew it in 3, but all of those are just old cases with one more dose. In 6 that grew an oxide or a nitride, it grew no metal, but nothing else either. For 7 precursors, its temperatures of decomposition were a mean 219 K from the published ones (42% of the absolute temperature; +162 K with its sign), or 120 K (23%; +40 K) if their carbon can become graphite, against 85 K for guessing their median. Many of the published ones are only upper bounds, and one is disputed. On the old cases, which are no test of the changes, it grew the metal in 19 of the 24 that did (RPBE in 4, and rev-vdW-DF2 in 2 if every adsorbate crowds every other), and wrongly in 3 of the 11 that didn't. It was off by 78 K (16%; +58 K) in 18 lowest reported temperatures of growth, against 47 K for guessing, and by 267 K (50%; +255 K) in 8 of decomposition, or 126 K (24%; +37 K) with graphite, against 86 K. Temperatures outside 50 to 650 °C count as those ends, and without graphite 9 of the 15 precursors didn't decompose below 650 °C. Most of the processes that grew the metal burn the ligands of Ru, Rh or Ir, and none confirms the model's growth from a chloride, or of a silicide or an aluminide. The model also missed our pass mark on published processes for Co, Cu, Ni, Pt, W and four nitrides, with no silicide or aluminide among them. They were listed beforehand, but the model was then changed after runs on closely related cycles, and a few weren't calculated. In rev-vdW-DF2 it grew the metal in 13 of 15 that did (7 if every adsorbate crowds every other, and 4 in RPBE), though two of those were only a Cu precursor's own decomposition. The count stayed at 13 until more of nitrogen's steps were added, which made it 14, but that came after these results had been seen, so the gain is no test. It grew the metal in just 2 of 12 more that had been set aside as poorer tests. It grew a conducting nitride in 2 of 10 that did, and only from 450 °C. Of 28 that gave an oxide, another nitride or nothing, it wrongly grew the conductor in 11 (4 with that crowding), and nothing in 14. With O₂ or O₃ as the only co-reactant, all 12 processes of Co, Cu, Ni and W really gave oxides, but it gave the metal in 7. It was off by a mean 122 K (23% of the absolute temperature; +89 K with its sign) in 11 lowest reported temperatures of growth, most of all on the nitrides, against 79 K for guessing their median. In 11 temperatures of decomposition, many only bounds and none on Cu or Ni, it was off by 264 K (51%; +264 K), or 135 K (26%; +84 K) with graphite, against 66 K. Those figures count as 650 °C the 2 that didn't grow below that, and the 7 that didn't decompose (1 with graphite)."], "members": [{"member": "Sc(Me-amd)3", "note": "None up to 923 K in RPBE. Perhaps lower in rev-vdW-DF2, r²SCAN+rVV10 and optB88-vdW. As the precursor lands, a ligand already lets go of much of its hold on the metal, so its binding includes that, and its first barriers aren't those of the whole molecule. Whether a search finds such a form is partly chance, and can make similar precursors' binding differ by over 2 eV. The precursor's carbon has no sink in the model's main runs, so any that stays shuts the face, and limits the growth by assumption. A lack of deposition by the precursor alone, or a window's upper end, is therefore no sign that it's stable. In the other limit, if its carbon can also become graphite with no barrier, which may be too easy, the precursor alone first goes on depositing at 625 °C in rev-vdW-DF2. Only bare C atoms and chains become graphite, so any other fragments can jam the face, and delay that by over 100 K.", "rev-vdW-DF2": 323.0, "r²SCAN+rVV10": 323.0, "optB88-vdW": 323.0}, {"member": "Sc(Me-amd)Cp2", "note": "None up to 923 K in RPBE. Perhaps lower in rev-vdW-DF2, r²SCAN+rVV10 and optB88-vdW. The precursor's carbon has no sink in the model's main runs, so any that stays shuts the face, and limits the growth by assumption. A lack of deposition by the precursor alone, or a window's upper end, is therefore no sign that it's stable. In the other limit, if its carbon can also become graphite with no barrier, which may be too easy, the precursor alone first goes on depositing at 575 °C in rev-vdW-DF2. Only bare C atoms and chains become graphite, so any other fragments can jam the face, and delay that by over 100 K.", "rev-vdW-DF2": 323.0, "r²SCAN+rVV10": 323.0, "optB88-vdW": 323.0}, {"member": "Sc(MeCp)3", "note": "None up to 923 K in RPBE. Any metal from the precursor by itself grows at this compound face's rates, though it would soon cover the face, so such growth may be false. As the precursor lands, a ligand already lets go of much of its hold on the metal, so its binding includes that, and its first barriers aren't those of the whole molecule. Whether a search finds such a form is partly chance, and can make similar precursors' binding differ by over 2 eV. The precursor's carbon has no sink in the model's main runs, so any that stays shuts the face, and limits the growth by assumption. A lack of deposition by the precursor alone, or a window's upper end, is therefore no sign that it's stable. In the other limit, if its carbon can also become graphite with no barrier, which may be too easy, the precursor alone first goes on depositing at 375 °C in rev-vdW-DF2. Only bare C atoms and chains become graphite, so any other fragments can jam the face, and delay that by over 100 K.", "rev-vdW-DF2": 373.0, "r²SCAN+rVV10": 373.0, "optB88-vdW": 373.0}, {"member": "Sc(N(CH3)2)3", "note": "None up to 923 K in RPBE. Perhaps lower in rev-vdW-DF2, r²SCAN+rVV10 and optB88-vdW. Any metal from the precursor by itself grows at this compound face's rates, though it would soon cover the face, so such growth may be false. The precursor's carbon has no sink in the model's main runs, so any that stays shuts the face, and limits the growth by assumption. A lack of deposition by the precursor alone, or a window's upper end, is therefore no sign that it's stable. In the other limit, if its carbon can also become graphite with no barrier, which may be too easy, the precursor alone first goes on depositing at 550 °C in rev-vdW-DF2. Only bare C atoms and chains become graphite, so any other fragments can jam the face, and delay that by over 100 K.", "rev-vdW-DF2": 323.0, "r²SCAN+rVV10": 323.0, "optB88-vdW": 323.0}, {"member": "Sc(acac)3", "note": "None up to 923 K in RPBE. Perhaps lower in rev-vdW-DF2, r²SCAN+rVV10 and optB88-vdW. The precursor's carbon has no sink in the model's main runs, so any that stays shuts the face, and limits the growth by assumption. A lack of deposition by the precursor alone, or a window's upper end, is therefore no sign that it's stable. In the other limit, if its carbon can also become graphite with no barrier, which may be too easy, the precursor alone still stops up to 650 °C in rev-vdW-DF2. Other residues, or fragments that don't reach bare C, can still shut the face, so that is no sign of stability either.", "rev-vdW-DF2": 323.0, "r²SCAN+rVV10": 323.0, "optB88-vdW": 323.0}, {"member": "ScCp2Cl", "note": "None up to 923 K in RPBE. Perhaps lower in rev-vdW-DF2 and r²SCAN+rVV10. The precursor's carbon has no sink in the model's main runs, so any that stays shuts the face, and limits the growth by assumption. A lack of deposition by the precursor alone, or a window's upper end, is therefore no sign that it's stable. In the other limit, if its carbon can also become graphite with no barrier, which may be too easy, the precursor alone first goes on depositing at 350 °C in rev-vdW-DF2. Only bare C atoms and chains become graphite, so any other fragments can jam the face, and delay that by over 100 K.", "rev-vdW-DF2": 323.0, "r²SCAN+rVV10": 323.0, "optB88-vdW": 348.0}, {"member": "ScCp3", "note": "None up to 923 K in RPBE. Perhaps lower in rev-vdW-DF2, r²SCAN+rVV10 and optB88-vdW. As the precursor lands, a ligand already lets go of much of its hold on the metal, so its binding includes that, and its first barriers aren't those of the whole molecule. Whether a search finds such a form is partly chance, and can make similar precursors' binding differ by over 2 eV. The precursor's carbon has no sink in the model's main runs, so any that stays shuts the face, and limits the growth by assumption. A lack of deposition by the precursor alone, or a window's upper end, is therefore no sign that it's stable. In the other limit, if its carbon can also become graphite with no barrier, which may be too easy, the precursor alone first goes on depositing at 350 °C in rev-vdW-DF2. Only bare C atoms and chains become graphite, so any other fragments can jam the face, and delay that by over 100 K.", "rev-vdW-DF2": 323.0, "r²SCAN+rVV10": 323.0, "optB88-vdW": 323.0}], "agreement": {"margin": 25.0, "all methods": {"on_each_member's_sign": {"agree": 7, "disagree": 0}, "on_each_pair's_order": {"agree": 5, "disagree": 0, "too_close_to_tell": 16}}, "r²SCAN+rVV10 against rev-vdW-DF2": {"on_each_member's_sign": {"agree": 7, "disagree": 0}, "on_each_pair's_order": {"agree": 6, "disagree": 0, "too_close_to_tell": 15}, "mean_difference": 0.0, "mean_absolute_difference_as_percent_of_the_mean_size": 0.0, "mean_absolute_difference_in_changes_between_members_as_percent_of_their_mean_size": null}, "optB88-vdW against rev-vdW-DF2": {"on_each_member's_sign": {"agree": 7, "disagree": 0}, "on_each_pair's_order": {"agree": 5, "disagree": 0, "too_close_to_tell": 16}, "mean_difference": 3.57, "mean_absolute_difference_as_percent_of_the_mean_size": 1.1, "mean_absolute_difference_in_changes_between_members_as_percent_of_their_mean_size": null}}}, {"quantity": "the lowest temperature at which the precursor by itself goes on depositing if its carbon can also become graphite with no barrier, in K", "methods_and_checks": ["Our own mean-field simulations of thermal ALD on one face of the film, every 25 °C from 50 to 650 °C, with rate constants from plane-wave DFT: rev-vdW-DF2's structures and vibrations, and each functional's single points. Doses are 10 Pa of the precursor for 2 s and 100 Pa of each co-reactant for 10 s. optB88-vdW is close kin to rev-vdW-DF2, and RPBE has no dispersion, which can give a molecule a false barrier to landing. The model has only the film's own surface and buries free carbon only where a quantity says so, so it can miss the decomposition that ends a real window. It assumes that by-products never return, so that an uphill cycle can run, that a dose of Si or B limits itself, and that just one layer of a compound film can react in a cycle, and mixes freely. It also assumes that H and a co-reactant's own species don't crowd the precursor's, though in DFT's layers they do. Many windows rest on that, so a note gives rev-vdW-DF2's value with shared crowding where it differs. Each cycle has its own list of steps, whose choice can change a carbon-bearing precursor's growth hundreds of times, and decide whether there is any. A full layer can jam, since a step's products need their whole size in it, which can give a false lack of growth. Growth can be very sensitive to those sizes: making one residue 7% smaller cut one cycle's a hundredfold, and giving fragments that differ only in H their own sizes, in place of one, moved some onsets by over 200 K, in several functionals alike. Growth counts as the film's where it's near its composition, the precursor doesn't go on depositing with its residues, and no one foreign solid stays favoured, with over one atom a nm² of its foreign elements on the face, through all the doses (in unlimited growth, the precursor's) of the last cycle, or of most of the last ones where they swing. One usually is after some dose, so a real film may be impure. Growth doesn't count as self-limited where a longer dose of the precursor, or of a co-reactant with Al or Zn, was found to raise the deposit steeply, to several layers. All four functionals put every checked deposition from a halide, a carbonyl or RuO4 too far uphill, by about half of its enthalpy's mean size, so a lack of growth, or etching, may be false even where they agree. This model missed our pass mark against published processes (70% of each outcome right, and temperatures within 50 K, better than guessing their median and 75% in order). So did an earlier version, whose cases guided its changes. It ran at its own doses, on flat faces, and is fitted to no case, but wasn't built blind to any. Growth counted, self-limited or not, at any temperature that the paper tried, unless one foreign solid stayed favoured. The figures are rev-vdW-DF2's. Its new cases are too few for a pass. Of 6 processes that grew the metal, it grew it in 3, but all of those are just old cases with one more dose. In 6 that grew an oxide or a nitride, it grew no metal, but nothing else either. For 7 precursors, its temperatures of decomposition were a mean 219 K from the published ones (42% of the absolute temperature; +162 K with its sign), or 120 K (23%; +40 K) if their carbon can become graphite, against 85 K for guessing their median. Many of the published ones are only upper bounds, and one is disputed. On the old cases, which are no test of the changes, it grew the metal in 19 of the 24 that did (RPBE in 4, and rev-vdW-DF2 in 2 if every adsorbate crowds every other), and wrongly in 3 of the 11 that didn't. It was off by 78 K (16%; +58 K) in 18 lowest reported temperatures of growth, against 47 K for guessing, and by 267 K (50%; +255 K) in 8 of decomposition, or 126 K (24%; +37 K) with graphite, against 86 K. Temperatures outside 50 to 650 °C count as those ends, and without graphite 9 of the 15 precursors didn't decompose below 650 °C. Most of the processes that grew the metal burn the ligands of Ru, Rh or Ir, and none confirms the model's growth from a chloride, or of a silicide or an aluminide. The model also missed our pass mark on published processes for Co, Cu, Ni, Pt, W and four nitrides, with no silicide or aluminide among them. They were listed beforehand, but the model was then changed after runs on closely related cycles, and a few weren't calculated. In rev-vdW-DF2 it grew the metal in 13 of 15 that did (7 if every adsorbate crowds every other, and 4 in RPBE), though two of those were only a Cu precursor's own decomposition. The count stayed at 13 until more of nitrogen's steps were added, which made it 14, but that came after these results had been seen, so the gain is no test. It grew the metal in just 2 of 12 more that had been set aside as poorer tests. It grew a conducting nitride in 2 of 10 that did, and only from 450 °C. Of 28 that gave an oxide, another nitride or nothing, it wrongly grew the conductor in 11 (4 with that crowding), and nothing in 14. With O₂ or O₃ as the only co-reactant, all 12 processes of Co, Cu, Ni and W really gave oxides, but it gave the metal in 7. It was off by a mean 122 K (23% of the absolute temperature; +89 K with its sign) in 11 lowest reported temperatures of growth, most of all on the nitrides, against 79 K for guessing their median. In 11 temperatures of decomposition, many only bounds and none on Cu or Ni, it was off by 264 K (51%; +264 K), or 135 K (26%; +84 K) with graphite, against 66 K. Those figures count as 650 °C the 2 that didn't grow below that, and the 7 that didn't decompose (1 with graphite)."], "members": [{"member": "Sc(Me-amd)3", "note": "No temperature can be given in r²SCAN+rVV10, optB88-vdW and RPBE. With shared crowding, 923 K. As the precursor lands, a ligand already lets go of much of its hold on the metal, so its binding includes that, and its first barriers aren't those of the whole molecule. Whether a search finds such a form is partly chance, and can make similar precursors' binding differ by over 2 eV. The precursor's carbon has no sink in the model's main runs, so any that stays shuts the face, and limits the growth by assumption. A lack of deposition by the precursor alone, or a window's upper end, is therefore no sign that it's stable. In the other limit, if its carbon can also become graphite with no barrier, which may be too easy, the precursor alone first goes on depositing at 625 °C in rev-vdW-DF2. Only bare C atoms and chains become graphite, so any other fragments can jam the face, and delay that by over 100 K.", "rev-vdW-DF2": 898.0}, {"member": "Sc(Me-amd)Cp2", "note": "No temperature can be given in r²SCAN+rVV10 and RPBE. The precursor's carbon has no sink in the model's main runs, so any that stays shuts the face, and limits the growth by assumption. A lack of deposition by the precursor alone, or a window's upper end, is therefore no sign that it's stable. In the other limit, if its carbon can also become graphite with no barrier, which may be too easy, the precursor alone first goes on depositing at 575 °C in rev-vdW-DF2. Only bare C atoms and chains become graphite, so any other fragments can jam the face, and delay that by over 100 K.", "rev-vdW-DF2": 848.0, "optB88-vdW": 923.0}, {"member": "Sc(MeCp)3", "note": "No temperature can be given in RPBE. Any metal from the precursor by itself grows at this compound face's rates, though it would soon cover the face, so such growth may be false. As the precursor lands, a ligand already lets go of much of its hold on the metal, so its binding includes that, and its first barriers aren't those of the whole molecule. Whether a search finds such a form is partly chance, and can make similar precursors' binding differ by over 2 eV. The precursor's carbon has no sink in the model's main runs, so any that stays shuts the face, and limits the growth by assumption. A lack of deposition by the precursor alone, or a window's upper end, is therefore no sign that it's stable. In the other limit, if its carbon can also become graphite with no barrier, which may be too easy, the precursor alone first goes on depositing at 375 °C in rev-vdW-DF2. Only bare C atoms and chains become graphite, so any other fragments can jam the face, and delay that by over 100 K.", "rev-vdW-DF2": 648.0, "r²SCAN+rVV10": 773.0, "optB88-vdW": 648.0}, {"member": "Sc(N(CH3)2)3", "note": "With shared crowding, 773 K. Any metal from the precursor by itself grows at this compound face's rates, though it would soon cover the face, so such growth may be false. The precursor's carbon has no sink in the model's main runs, so any that stays shuts the face, and limits the growth by assumption. A lack of deposition by the precursor alone, or a window's upper end, is therefore no sign that it's stable. In the other limit, if its carbon can also become graphite with no barrier, which may be too easy, the precursor alone first goes on depositing at 550 °C in rev-vdW-DF2. Only bare C atoms and chains become graphite, so any other fragments can jam the face, and delay that by over 100 K.", "rev-vdW-DF2": 823.0, "r²SCAN+rVV10": 923.0, "optB88-vdW": 873.0, "RPBE": 448.0}, {"member": "Sc(acac)3", "note": "No temperature can be given in rev-vdW-DF2, r²SCAN+rVV10, optB88-vdW and RPBE. The precursor's carbon has no sink in the model's main runs, so any that stays shuts the face, and limits the growth by assumption. A lack of deposition by the precursor alone, or a window's upper end, is therefore no sign that it's stable. In the other limit, if its carbon can also become graphite with no barrier, which may be too easy, the precursor alone still stops up to 650 °C in rev-vdW-DF2. Other residues, or fragments that don't reach bare C, can still shut the face, so that is no sign of stability either."}, {"member": "ScCp2Cl", "note": "No temperature can be given in RPBE. With shared crowding, 648 K. The precursor's carbon has no sink in the model's main runs, so any that stays shuts the face, and limits the growth by assumption. A lack of deposition by the precursor alone, or a window's upper end, is therefore no sign that it's stable. In the other limit, if its carbon can also become graphite with no barrier, which may be too easy, the precursor alone first goes on depositing at 350 °C in rev-vdW-DF2. Only bare C atoms and chains become graphite, so any other fragments can jam the face, and delay that by over 100 K.", "rev-vdW-DF2": 623.0, "r²SCAN+rVV10": 698.0, "optB88-vdW": 623.0}, {"member": "ScCp3", "note": "No temperature can be given in RPBE. With shared crowding, 648 K. As the precursor lands, a ligand already lets go of much of its hold on the metal, so its binding includes that, and its first barriers aren't those of the whole molecule. Whether a search finds such a form is partly chance, and can make similar precursors' binding differ by over 2 eV. The precursor's carbon has no sink in the model's main runs, so any that stays shuts the face, and limits the growth by assumption. A lack of deposition by the precursor alone, or a window's upper end, is therefore no sign that it's stable. In the other limit, if its carbon can also become graphite with no barrier, which may be too easy, the precursor alone first goes on depositing at 350 °C in rev-vdW-DF2. Only bare C atoms and chains become graphite, so any other fragments can jam the face, and delay that by over 100 K.", "rev-vdW-DF2": 623.0, "r²SCAN+rVV10": 698.0, "optB88-vdW": 598.0}], "agreement": {"margin": 25.0, "all methods but RPBE": {"on_each_member's_sign": {"agree": 5, "disagree": 0}, "on_each_pair's_order": {"agree": 6, "disagree": 0, "too_close_to_tell": 4}}, "all methods": {"on_each_member's_sign": {"agree": 5, "disagree": 0}, "on_each_pair's_order": {"agree": 6, "disagree": 0, "too_close_to_tell": 4}}, "optB88-vdW against rev-vdW-DF2": {"on_each_member's_sign": {"agree": 5, "disagree": 0}, "on_each_pair's_order": {"agree": 6, "disagree": 0, "too_close_to_tell": 4}, "mean_difference": 20.0, "mean_absolute_difference_as_percent_of_the_mean_size": 4.2, "mean_absolute_difference_in_changes_between_members_as_percent_of_their_mean_size": 38.5}, "r²SCAN+rVV10 against rev-vdW-DF2": {"on_each_member's_sign": {"agree": 4, "disagree": 0}, "on_each_pair's_order": {"agree": 3, "disagree": 0, "too_close_to_tell": 3}, "mean_difference": 93.8, "mean_absolute_difference_as_percent_of_the_mean_size": 13.8, "mean_absolute_difference_in_changes_between_members_as_percent_of_their_mean_size": 28.0}}}, {"quantity": "the width of the film's window of self-limited growth up to 400 °C, in K (25 for each temperature in it)", "methods_and_checks": ["Our own mean-field simulations of thermal ALD on one face of the film, every 25 °C from 50 to 650 °C, with rate constants from plane-wave DFT: rev-vdW-DF2's structures and vibrations, and each functional's single points. Doses are 10 Pa of the precursor for 2 s and 100 Pa of each co-reactant for 10 s. optB88-vdW is close kin to rev-vdW-DF2, and RPBE has no dispersion, which can give a molecule a false barrier to landing. The model has only the film's own surface and buries free carbon only where a quantity says so, so it can miss the decomposition that ends a real window. It assumes that by-products never return, so that an uphill cycle can run, that a dose of Si or B limits itself, and that just one layer of a compound film can react in a cycle, and mixes freely. It also assumes that H and a co-reactant's own species don't crowd the precursor's, though in DFT's layers they do. Many windows rest on that, so a note gives rev-vdW-DF2's value with shared crowding where it differs. Each cycle has its own list of steps, whose choice can change a carbon-bearing precursor's growth hundreds of times, and decide whether there is any. A full layer can jam, since a step's products need their whole size in it, which can give a false lack of growth. Growth can be very sensitive to those sizes: making one residue 7% smaller cut one cycle's a hundredfold, and giving fragments that differ only in H their own sizes, in place of one, moved some onsets by over 200 K, in several functionals alike. Growth counts as the film's where it's near its composition, the precursor doesn't go on depositing with its residues, and no one foreign solid stays favoured, with over one atom a nm² of its foreign elements on the face, through all the doses (in unlimited growth, the precursor's) of the last cycle, or of most of the last ones where they swing. One usually is after some dose, so a real film may be impure. Growth doesn't count as self-limited where a longer dose of the precursor, or of a co-reactant with Al or Zn, was found to raise the deposit steeply, to several layers. All four functionals put every checked deposition from a halide, a carbonyl or RuO4 too far uphill, by about half of its enthalpy's mean size, so a lack of growth, or etching, may be false even where they agree. This model missed our pass mark against published processes (70% of each outcome right, and temperatures within 50 K, better than guessing their median and 75% in order). So did an earlier version, whose cases guided its changes. It ran at its own doses, on flat faces, and is fitted to no case, but wasn't built blind to any. Growth counted, self-limited or not, at any temperature that the paper tried, unless one foreign solid stayed favoured. The figures are rev-vdW-DF2's. Its new cases are too few for a pass. Of 6 processes that grew the metal, it grew it in 3, but all of those are just old cases with one more dose. In 6 that grew an oxide or a nitride, it grew no metal, but nothing else either. For 7 precursors, its temperatures of decomposition were a mean 219 K from the published ones (42% of the absolute temperature; +162 K with its sign), or 120 K (23%; +40 K) if their carbon can become graphite, against 85 K for guessing their median. Many of the published ones are only upper bounds, and one is disputed. On the old cases, which are no test of the changes, it grew the metal in 19 of the 24 that did (RPBE in 4, and rev-vdW-DF2 in 2 if every adsorbate crowds every other), and wrongly in 3 of the 11 that didn't. It was off by 78 K (16%; +58 K) in 18 lowest reported temperatures of growth, against 47 K for guessing, and by 267 K (50%; +255 K) in 8 of decomposition, or 126 K (24%; +37 K) with graphite, against 86 K. Temperatures outside 50 to 650 °C count as those ends, and without graphite 9 of the 15 precursors didn't decompose below 650 °C. Most of the processes that grew the metal burn the ligands of Ru, Rh or Ir, and none confirms the model's growth from a chloride, or of a silicide or an aluminide. The model also missed our pass mark on published processes for Co, Cu, Ni, Pt, W and four nitrides, with no silicide or aluminide among them. They were listed beforehand, but the model was then changed after runs on closely related cycles, and a few weren't calculated. In rev-vdW-DF2 it grew the metal in 13 of 15 that did (7 if every adsorbate crowds every other, and 4 in RPBE), though two of those were only a Cu precursor's own decomposition. The count stayed at 13 until more of nitrogen's steps were added, which made it 14, but that came after these results had been seen, so the gain is no test. It grew the metal in just 2 of 12 more that had been set aside as poorer tests. It grew a conducting nitride in 2 of 10 that did, and only from 450 °C. Of 28 that gave an oxide, another nitride or nothing, it wrongly grew the conductor in 11 (4 with that crowding), and nothing in 14. With O₂ or O₃ as the only co-reactant, all 12 processes of Co, Cu, Ni and W really gave oxides, but it gave the metal in 7. It was off by a mean 122 K (23% of the absolute temperature; +89 K with its sign) in 11 lowest reported temperatures of growth, most of all on the nitrides, against 79 K for guessing their median. In 11 temperatures of decomposition, many only bounds and none on Cu or Ni, it was off by 264 K (51%; +264 K), or 135 K (26%; +84 K) with graphite, against 66 K. Those figures count as 650 °C the 2 that didn't grow below that, and the 7 that didn't decompose (1 with graphite)."], "members": [{"member": "Sc(Me-amd)3", "note": "As the precursor lands, a ligand already lets go of much of its hold on the metal, so its binding includes that, and its first barriers aren't those of the whole molecule. Whether a search finds such a form is partly chance, and can make similar precursors' binding differ by over 2 eV. The precursor's carbon has no sink in the model's main runs, so any that stays shuts the face, and limits the growth by assumption. A lack of deposition by the precursor alone, or a window's upper end, is therefore no sign that it's stable. In the other limit, if its carbon can also become graphite with no barrier, which may be too easy, the precursor alone first goes on depositing at 625 °C in rev-vdW-DF2. Only bare C atoms and chains become graphite, so any other fragments can jam the face, and delay that by over 100 K.", "rev-vdW-DF2": 0.0, "r²SCAN+rVV10": 0.0, "optB88-vdW": 0.0, "RPBE": 0.0}, {"member": "Sc(Me-amd)Cp2", "note": "The precursor's carbon has no sink in the model's main runs, so any that stays shuts the face, and limits the growth by assumption. A lack of deposition by the precursor alone, or a window's upper end, is therefore no sign that it's stable. In the other limit, if its carbon can also become graphite with no barrier, which may be too easy, the precursor alone first goes on depositing at 575 °C in rev-vdW-DF2. Only bare C atoms and chains become graphite, so any other fragments can jam the face, and delay that by over 100 K.", "rev-vdW-DF2": 0.0, "r²SCAN+rVV10": 0.0, "optB88-vdW": 0.0, "RPBE": 0.0}, {"member": "Sc(MeCp)3", "note": "Any metal from the precursor by itself grows at this compound face's rates, though it would soon cover the face, so such growth may be false. As the precursor lands, a ligand already lets go of much of its hold on the metal, so its binding includes that, and its first barriers aren't those of the whole molecule. Whether a search finds such a form is partly chance, and can make similar precursors' binding differ by over 2 eV. The precursor's carbon has no sink in the model's main runs, so any that stays shuts the face, and limits the growth by assumption. A lack of deposition by the precursor alone, or a window's upper end, is therefore no sign that it's stable. In the other limit, if its carbon can also become graphite with no barrier, which may be too easy, the precursor alone first goes on depositing at 375 °C in rev-vdW-DF2. Only bare C atoms and chains become graphite, so any other fragments can jam the face, and delay that by over 100 K.", "rev-vdW-DF2": 0.0, "r²SCAN+rVV10": 0.0, "optB88-vdW": 0.0, "RPBE": 0.0}, {"member": "Sc(N(CH3)2)3", "note": "Any metal from the precursor by itself grows at this compound face's rates, though it would soon cover the face, so such growth may be false. The precursor's carbon has no sink in the model's main runs, so any that stays shuts the face, and limits the growth by assumption. A lack of deposition by the precursor alone, or a window's upper end, is therefore no sign that it's stable. In the other limit, if its carbon can also become graphite with no barrier, which may be too easy, the precursor alone first goes on depositing at 550 °C in rev-vdW-DF2. Only bare C atoms and chains become graphite, so any other fragments can jam the face, and delay that by over 100 K.", "rev-vdW-DF2": 0.0, "r²SCAN+rVV10": 0.0, "optB88-vdW": 0.0, "RPBE": 0.0}, {"member": "Sc(acac)3", "note": "The precursor's carbon has no sink in the model's main runs, so any that stays shuts the face, and limits the growth by assumption. A lack of deposition by the precursor alone, or a window's upper end, is therefore no sign that it's stable. In the other limit, if its carbon can also become graphite with no barrier, which may be too easy, the precursor alone still stops up to 650 °C in rev-vdW-DF2. Other residues, or fragments that don't reach bare C, can still shut the face, so that is no sign of stability either.", "rev-vdW-DF2": 0.0, "r²SCAN+rVV10": 0.0, "optB88-vdW": 0.0, "RPBE": 0.0}, {"member": "ScBr3", "note": "In rev-vdW-DF2 ScBr3's dose is over 10,000 times its vapour pressure at 50 to 325 °C, so it would probably just condense there. The model doesn't let it, so any growth there may be false.", "rev-vdW-DF2": 0.0, "r²SCAN+rVV10": 0.0, "optB88-vdW": 0.0, "RPBE": 0.0}, {"member": "ScCl3", "note": "In rev-vdW-DF2 ScCl3's dose is over 10,000 times its vapour pressure at 50 to 350 °C, so it would probably just condense there. The model doesn't let it, so any growth there may be false.", "rev-vdW-DF2": 0.0, "r²SCAN+rVV10": 0.0, "optB88-vdW": 0.0, "RPBE": 0.0}, {"member": "ScCp2Cl", "note": "The precursor's carbon has no sink in the model's main runs, so any that stays shuts the face, and limits the growth by assumption. A lack of deposition by the precursor alone, or a window's upper end, is therefore no sign that it's stable. In the other limit, if its carbon can also become graphite with no barrier, which may be too easy, the precursor alone first goes on depositing at 350 °C in rev-vdW-DF2. Only bare C atoms and chains become graphite, so any other fragments can jam the face, and delay that by over 100 K.", "rev-vdW-DF2": 0.0, "r²SCAN+rVV10": 0.0, "optB88-vdW": 0.0, "RPBE": 0.0}, {"member": "ScCp3", "note": "As the precursor lands, a ligand already lets go of much of its hold on the metal, so its binding includes that, and its first barriers aren't those of the whole molecule. Whether a search finds such a form is partly chance, and can make similar precursors' binding differ by over 2 eV. The precursor's carbon has no sink in the model's main runs, so any that stays shuts the face, and limits the growth by assumption. A lack of deposition by the precursor alone, or a window's upper end, is therefore no sign that it's stable. In the other limit, if its carbon can also become graphite with no barrier, which may be too easy, the precursor alone first goes on depositing at 350 °C in rev-vdW-DF2. Only bare C atoms and chains become graphite, so any other fragments can jam the face, and delay that by over 100 K.", "rev-vdW-DF2": 0.0, "r²SCAN+rVV10": 0.0, "optB88-vdW": 0.0, "RPBE": 0.0}, {"member": "ScI3", "note": "In rev-vdW-DF2 ScI3's dose is over 10,000 times its vapour pressure at 50 to 325 °C, so it would probably just condense there. The model doesn't let it, so any growth there may be false.", "rev-vdW-DF2": 0.0, "r²SCAN+rVV10": 0.0, "optB88-vdW": 0.0, "RPBE": 0.0}], "agreement": {"margin": 25.0, "all methods but RPBE": {"on_each_member's_sign": {"agree": 0, "disagree": 0, "too_close_to_tell": 10}, "on_each_pair's_order": {"agree": 0, "disagree": 0, "too_close_to_tell": 45}}, "all methods": {"on_each_member's_sign": {"agree": 0, "disagree": 0, "too_close_to_tell": 10}, "on_each_pair's_order": {"agree": 0, "disagree": 0, "too_close_to_tell": 45}}, "r²SCAN+rVV10 against rev-vdW-DF2": {"on_each_member's_sign": {"agree": 0, "disagree": 0, "too_close_to_tell": 10}, "on_each_pair's_order": {"agree": 0, "disagree": 0, "too_close_to_tell": 45}, "mean_difference": 0.0, "mean_absolute_difference_as_percent_of_the_mean_size": null, "mean_absolute_difference_in_changes_between_members_as_percent_of_their_mean_size": null}, "optB88-vdW against rev-vdW-DF2": {"on_each_member's_sign": {"agree": 0, "disagree": 0, "too_close_to_tell": 10}, "on_each_pair's_order": {"agree": 0, "disagree": 0, "too_close_to_tell": 45}, "mean_difference": 0.0, "mean_absolute_difference_as_percent_of_the_mean_size": null, "mean_absolute_difference_in_changes_between_members_as_percent_of_their_mean_size": null}, "RPBE against rev-vdW-DF2": {"on_each_member's_sign": {"agree": 0, "disagree": 0, "too_close_to_tell": 10}, "on_each_pair's_order": {"agree": 0, "disagree": 0, "too_close_to_tell": 45}, "mean_difference": 0.0, "mean_absolute_difference_as_percent_of_the_mean_size": null, "mean_absolute_difference_in_changes_between_members_as_percent_of_their_mean_size": null}}}]}